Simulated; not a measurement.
{"property": "binding of a point defect to a dislocation", "host": "Rh", "host_structure": "fcc", "dislocation": "1/2⟨110⟩ edge dislocation", "burgers_vector": "1/2⟨110⟩, 2.67 Å long", "line": "⟨112⟩", "glide_plane": "{111}", "defect": "Ag in place of Rh", "series": ["Substitutes for Rh, and its vacancy, at the 1/2⟨110⟩ edge dislocation in Rh, by defect", "Ag in place of Rh at the dislocations of Rh, by dislocation", "Substitutional Ag at the 1/2⟨110⟩ edge dislocation in fcc elements, by host"], "definition": "The defect's energy in the perfect crystal less that at its best place found at the core, each over the same cell without it, so that a positive value means attraction. The defect is defined by the atoms added and removed, and may take any shape.", "cell": "A periodic cell of 744 atoms, 9.3 Å long along the line, has two straight dislocations of opposite sign. Each lies 24 Å from the nearest other, and the cell was strained to cancel its mean normal stresses across the line, which leaves shear stresses of up to 1.4 GPa. Like dislocations repeat every 42 Å on a glide plane, which makes a split or spread core narrower than a lone one. One dislocation takes the defect.", "method": "Plane-wave PAW DFT in our DFT code, at 0 K, with no vibrations or spin–orbit coupling. Every run has a cutoff of 330 eV (the middle of its fade, and below the program's default for many elements), with our DFT code's larger frozen core for Rh, and Gaussian smearing of 0.25 eV. PBEsol relaxed the structures, at its own lattice. The values in r²SCAN and RPBE are single points on those, scaled to each one's own volume. Each supercell's energy follows our DFT code's search for lower electronic states, magnetic ones included. The reference is a perfect supercell of 288 atoms with the same length along the line. Forces are under 0.02 eV/Å, with the atoms over 11 Å across the line from the defect held, on a 1×1×2 k-mesh that is shifted by a quarter step. Half-shifted meshes of 2×2×7 and 3×3×7 in the two cells, run from the same moments with no new search, change PBEsol's binding by +0.02 eV, which is added to each method's value. They also decide between places within 0.08 eV.", "search": "At the core the learned potential PET-MAD made 47 relaxations, from unlike sites and from random leaps. DFT relaxed 5 structures: the lowest of those and some sites picked for their strain or bonding. The perfect crystal was searched likewise, with 1 in DFT.", "known_errors": "This kind of calculation narrowly missed its check against measurements. r²SCAN gave 9 of 13 bindings within a factor of 1.5 (median error 18%), while H in Al, N in Fe, O in Ta and Ag in Al were 36 to 70% too weak. Differences between like cases had 13 of 16 signs right, but a median error of 53%, where 50% was allowed. That covers only the hosts Al, Fe, Ni, Cu, Ag, Ta and W. In a test with embedded-atom potentials, this cell bound a vacancy 16% more strongly in Al and 26% more strongly in Cu than a cell over twice as wide. In 5 DFT repeats, a line at least half as long again changed the binding by 0.015 eV (3%) on average. In 11 random cases, a search twice as wide and from another seed changed none by over 0.03 eV (3%). On nine bindings in Al, Cu, Mo and W, eight of them in smaller cells, r²SCAN in VASP differed by 0.012 eV (2%) on average, and by at most 0.035 eV (9%). On 27 in Al, Nb and Ta it differed by 0.029 eV (4%) on average, and most for Fe, whose moments differed too: by 0.12 eV (14%) in Ta, and by 0.23 eV in Nb, where our DFT code found no binding. In 58 tests of r²SCAN, PBEsol and RPBE on small cells, these settings gave forces within 0.5% of those at 600 eV with the default cores.", "binding_energy_eV": {"PBEsol": 0.53, "r²SCAN": 0.55, "RPBE": 0.52}, "agreement": "All find attraction. They span 0.03 eV, or 6% of their mean size.", "by_place": {"about": "PBEsol's binding at each unlike place that it relaxed, on the relaxations' mesh, plus the finer meshes' change of the best place's binding. So the other rows can be 0.1 eV off.", "columns": ["x from the core's middle (Å)", "y", "the clean site's volume (% over the crystal's)", "nearest atoms", "binding (eV)"], "rows": [[-4.2, 1.3, 7.6, "13 Rh at 2.64–3.13 Å", 0.53], [-2.8, 1.3, 6.7, "13 Rh at 2.64–3.27 Å", 0.52], [-4.9, -0.8, -2.3, "11 Rh at 2.57–2.76 Å", 0.04], [18.4, -0.3, 0.0, "12 Rh at 2.71–2.73 Å", 0.0, "between the dislocations"], [-3.7, -3.1, -3.2, "12 Rh at 2.61–2.77 Å", -0.13]]}, "structures_in_PBEsol": {"about": "Of the main states. Atoms are given in Å from the guest, with z along the line, and at the core y normal to {111}. The crystal's nearest neighbours are 2.67 Å apart. A Löwdin charge depends on its basis, and suits only a comparison of the two places.", "clean_core": {"atoms_unlike_the_crystal's_by_common_neighbour_analysis_in_4.63_ang_of_line": {"hcp": 10, "other": 8}}, "at_the_core": {"ang_from_the_core's_middle": 4.4, "side": "away from the extra half-plane (stretched)", "clean_site's_Voronoi_volume_percent_over_the_crystal's": 7.6, "nearest_atoms": "13 Rh at 2.64–3.13 Å", "ang_off_its_site": 0.02, "host_atoms_that_moved_over_0.3_bonds": 0, "Lowdin_charge_e": 0.46, "moment_added_to_the_cell_muB": 0.0, "atoms": ["Ag 0.00 0.00 0.00", "Rh 0.53 -2.31 -1.17", "Rh -1.40 2.21 0.63", "Rh -0.76 -2.28 1.24", "Rh -1.51 0.03 2.26", "Rh 1.56 2.13 0.70", "Rh 0.05 2.14 -1.71", "Rh 1.55 -0.03 -2.26", "Rh 1.55 -0.03 2.43", "Rh -1.54 0.03 -2.45", "Rh -2.96 0.11 -0.16", "Rh 2.99 -0.03 0.11", "Rh 1.78 -2.24 1.12", "Rh -2.01 -2.16 -1.06", "Rh 0.05 2.10 2.94", "Rh 2.93 2.09 -1.61", "Rh -2.75 2.26 -1.71", "Rh 3.06 -2.24 -1.23"]}, "in_the_perfect_crystal": {"nearest_atoms": "12 Rh at 2.71–2.72 Å", "ang_off_its_site": 0.0, "host_atoms_that_moved_over_0.3_bonds": 0, "Lowdin_charge_e": 0.5, "moment_added_to_the_cell_muB": 0.0, "atoms": ["Ag 0.00 0.00 0.00", "Rh -1.36 0.00 -2.35", "Rh 1.36 0.00 2.35", "Rh -1.36 0.00 2.35", "Rh 1.36 0.00 -2.35", "Rh -1.36 2.22 0.78", "Rh 1.36 -2.22 -0.78", "Rh 0.00 2.22 -1.57", "Rh 0.00 -2.22 1.57", "Rh 1.36 2.22 0.78", "Rh -1.36 -2.22 -0.78", "Rh 2.72 0.00 0.00", "Rh -2.72 0.00 0.00", "Rh 0.00 2.18 3.08", "Rh 0.00 -2.18 -3.08", "Rh 2.67 2.18 -1.54", "Rh -2.67 2.18 -1.54", "Rh -2.67 -2.18 1.54", "Rh 2.67 -2.18 1.54"]}}, "run_times": ["PBEsol relaxation of the host alone in the dipole's cell, with a search for lower electronic states, in our DFT code (744 atoms): 226 s on one H200.", "a search of a defect's sites and shapes, with the learned potential PET-MAD, 2 runs (288 to 744 atoms): 92 to 220 s each on 16 vCPUs (AMD EPYC, Intel Xeon).", "PBEsol relaxation of the defect in the dipole's cell, with a search for lower electronic states, in our DFT code (744 atoms): 216 s on one H200.", "PBEsol relaxation of the defect in the dipole's cell, with a search for lower electronic states, in our DFT code, 4 runs (744 atoms): 215 to 227 s each on one H100.", "PBEsol single point of the host alone in the dipole's cell, on a finer mesh, in our DFT code (744 atoms): 194 s on one H200.", "PBEsol single point of the defect in the dipole's cell, on a finer mesh, in our DFT code, which lacked memory, which ended unfinished: 3 s on 32 vCPUs (Intel Xeon).", "PBEsol single point of the defect in the dipole's cell, on a finer mesh, in our DFT code, 3 runs (744 atoms): 104 to 174 s each on one H200.", "PBEsol single point of the host alone in the dipole's cell, on a finer mesh, in our DFT code (744 atoms): 136 s on one H100.", "r²SCAN single point of the defect in the dipole's cell, with a search for lower electronic states, in our DFT code (744 atoms): 358 s on one H200.", "r²SCAN single point of the host alone in the dipole's cell, with a search for lower electronic states, in our DFT code (744 atoms): 344 s on one H200.", "RPBE single point of the defect in the dipole's cell, with a search for lower electronic states, in our DFT code (744 atoms): 206 s on one H100.", "RPBE single point of the host alone in the dipole's cell, with a search for lower electronic states, in our DFT code (744 atoms): 210 s on one H200.", "PBEsol relaxation of the host alone in the perfect supercell, with a search for lower electronic states, in our DFT code (288 atoms): 783 s on 16 vCPUs (AMD EPYC).", "PBEsol relaxation of the defect in the perfect supercell, with a search for lower electronic states, in our DFT code (288 atoms): 1,022 s on 16 vCPUs (AMD EPYC).", "PBEsol single point of the host alone in the perfect supercell, on a finer mesh, in our DFT code (288 atoms): 35 s on one H200.", "PBEsol single point of the defect in the perfect supercell, on a finer mesh, in our DFT code (288 atoms): 33 s on one H200.", "r²SCAN single point of the defect in the perfect supercell, with a search for lower electronic states, in our DFT code (288 atoms): 1,905 s on 16 vCPUs (AMD EPYC).", "r²SCAN single point of the host alone in the perfect supercell, with a search for lower electronic states, in our DFT code (288 atoms): 1,391 s on 16 vCPUs (AMD EPYC).", "RPBE single point of the defect in the perfect supercell, with a search for lower electronic states, in our DFT code (288 atoms): 821 s on 16 vCPUs (AMD EPYC).", "RPBE single point of the host alone in the perfect supercell, with a search for lower electronic states, in our DFT code (288 atoms): 789 s on 16 vCPUs (AMD EPYC)."]}